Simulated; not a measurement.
{"formula": "Li6AlSb3", "space_group": "P2_1/m", "property": "Bader charges", "method": {"name": "r²SCAN, with Bader's analysis of the density", "program": "our DFT code", "known_error": "In our tests on over 100 crystals, our DFT code's and VASP's mean charges of an element differed by 0.01 e in the median, and by about 0.3 e at most, in perchlorates, where our DFT code's match a calculation with all the electrons."}, "notes": ["Sites are numbered by element in the order of the structure's list, and are given only where an element's atoms differ by 0.05 e or more.", "A Bader charge is not an oxidation state: in a salt it's usually smaller, and in an alloy it also counts how the atoms share the space.", "Our own script averages the atoms' charges, and gives any maximum of the density on a bond between two like atoms of a non-metal or metalloid to those atoms.", "The values leave out spin–orbit coupling."], "caution": "The crystal's structure or ground state is in some doubt; see the notes after the results.", "structure": {"cell": {"a": 8.681, "b": 4.634, "c": 10.921, "beta": 101.19}, "sites": [["Li", "2e", 0.0157, 0.25, 0.385], ["Li", "2e", 0.3622, 0.25, 0.0234], ["Li", "2e", 0.2866, 0.25, 0.6431], ["Li", "2e", 0.4264, 0.25, 0.3865], ["Li", "2e", 0.6757, 0.25, 0.1941], ["Li", "2e", 0.8907, 0.25, 0.0104], ["Al", "2e", 0.8063, 0.25, 0.7338], ["Sb", "2e", 0.101, 0.25, 0.8324], ["Sb", "2e", 0.5637, 0.25, 0.8376], ["Sb", "2e", 0.7477, 0.25, 0.4943]], "relaxed_in": "r²SCAN", "starting_structure": "a guess, made by putting other elements into another crystal's structure, and relaxing or resizing it with learned potentials"}, "values": {"mean_charges_e": {"Li": 0.88, "Al": 1.55, "Sb": -2.27}, "charges_of_unlike_sites_e": {"Sb1": -2.27, "Sb2": -2.22, "Sb3": -2.32}, "mean_basin_volumes_Å3": {"Li": 4.2, "Al": 14.3, "Sb": 58.6}}, "ground_state": {"method": "r²SCAN", "program": "our DFT code", "energy_above_hull_meV_per_atom": 75, "magnetic_order": "none"}, "notes_on_the_results": {"notes": ["The remaining notes are on the crystal's structure and ground state.", "The crystal's relaxation moved far from the starting structure.", "In r²SCAN, a gap as narrow as this crystal's is often half the real one, or less."]}, "run_times": {"this_property": ["Our DFT code, r²SCAN single point with Bader charges (20 atoms, 96 k-points): 13 s on 16 vCPUs (Intel Xeon)."]}}